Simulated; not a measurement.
{"series": "Pairs of an interstitial O with a defect between the sites in bixbyite In2O3, at the charge +1", "what_changes": "the partner", "about": "These values are gathered from the members' own records, and the series may have further members that aren't given here. A pair of members is compared in the methods that have both. The methods disagree on it if two put it in opposite orders, each by more than any stated margin, and it's otherwise too close to tell if one is within that margin. Signs are counted likewise. A percentage is null where the mean size is within the margin. Agreement between methods doesn't show that they're right.", "quantities": [{"quantity": "the relaxation volume with the Fermi level tied to the conduction band's edge, in Å³", "methods_and_checks": ["Plane-wave PAW DFT, from supercells' stresses, with each method on its own lattice. Against measurements, and as a share of their mean size, HSE06 missed the volumes of 12 dopants in Si, Ge, GaAs and diamond by 20% on average, the pressure shifts of 16 levels in Si, Ge, GaAs and InP by 19%, and the traceless dipoles of 6 defects in Si and diamond by 26%, with every clear sign right. Most of those levels' shifts are largely the band's own. No other host was checked, and so no oxide or nitride."], "members": [{"member": "an interstitial H", "HSE06": 17.6, "DD-r²SCAN": 16.8, "r²SCAN": 17.0}, {"member": "an interstitial O", "HSE06": 24.1, "DD-r²SCAN": 22.9, "HSEsol": 22.7}], "agreement": {"margin": 0.7, "all methods": {"on_each_member's_sign": {"agree": 2, "disagree": 0}, "on_each_pair's_order": {"agree": 1, "disagree": 0}}, "DD-r²SCAN against HSE06": {"on_each_member's_sign": {"agree": 2, "disagree": 0}, "on_each_pair's_order": {"agree": 1, "disagree": 0}, "mean_difference": -1.0, "mean_absolute_difference_as_percent_of_the_mean_size": 4.8, "mean_absolute_difference_in_changes_between_members_as_percent_of_their_mean_size": 6.2}}}]}